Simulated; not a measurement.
{"property": "local vibrational modes of a defect", "host": "cubic BN", "formula": "BN", "defect": "C on a site of B paired with O on a site of N", "symbol": "C_B–O_N", "charge": "+1", "space_group_of_the_host": "F-43m", "series": ["Local modes of C on a site of B paired with another defect, in cubic BN", "Local modes of C_B–O_N in cubic BN, by charge", "Local modes of C_B–O_N(+1) across hosts"], "method": "Every value is calculated by DFT, and not measured, in the plane-wave PAW program VASP 6.6.1, and is in the meta-GGA r²SCAN unless it's under another method's name. The cell has 96 sites, on the lattice of r²SCAN in our DFT code, with one mean-value k-point, a cutoff of 500 eV and the PAW files B_GW, C_GW_new, N_GW_new and O_GW_new. Its charge has a uniform background, and its forces no correction for that. Each run began with a rough one in PBEsol, from neutral atoms, whose mismatch in charge can set off a BRMIX warning there. The form and spin that it starts from were the lowest at this charge in HSE06, in a search of many sites, shapes and spins in our DFT code, on an earlier build, in which this charge is stable for some Fermi levels. That leaves out states whose carrier spreads into the host's bands. Such a search misses a lower form in about 4% of cases. r²SCAN relaxed that start, and moved each light atom (C#1 and O#2) by ±0.02 Å along three axes. The other force constants began as the perfect supercell's in r²SCAN, with guessed springs for new bonds. Those that a local mode needs were then calculated, by further moves along it, until at least 95% of it lay along calculated moves. That analysis is by our own code. To compare methods, the screened hybrid HSE06 and the GGAs PBEsol and RPBE were each set to relax the defect in that cell, and to move one light atom there along its stiffest axis. All keep that one lattice. Each method's own would change its values. There is no dispersion term, spin–orbit coupling, temperature or zero-point expansion of the lattice.", "lab_check": "For modes of heavier atoms, r²SCAN passed a check against 45 measured lines in semiconductors, with none in an oxide. It found no mode for one. Its harmonic values of the rest were 2.0% off on average and 9% at worst, and its changes between defects in one host were 8% off, with the right sign in 269 of the 270 that were over 3%. HSE06 was about 2% off, and PBEsol and RPBE 3 to 4% too low. Over both H and heavier atoms, 45 isotope shifts were 4.6% off. Most of the measured lines were read in abstracts, reviews and tables, and no mode in a gap of the host's bands was among them.", "known_error": "In 95 defects in oxides, nitrides and other crystals with wide gaps, a cell of about twice this size changed local modes by 0.5% on average and 2.6% at most, but for one that relaxed otherwise. A 2×2×2 k-mesh changed those of about 120 defects by 0.2% on average and 3% at most. Harder PAW files at 950 eV changed 115 defects' modes by 0.5% on average and 7% at most. Moving every atom changed three defects' by at most 0.2%. A mode near a band's edge can count as local in one cell and not in another, and one can be missed if it's weakly localised, above all in a gap, or if it lies mostly on a displaced neighbour. Under 1,000 cm⁻¹ HSE06's values, which come from its forces, are now and then rough. ", "definitions": "A local mode here lies outside the perfect crystal's phonon bands (over 1% above their top, or in a gap and 2.5% clear of them), and has at least 30% of its kinetic energy on the light atoms and their neighbours. The defect's other atoms may have modes of their own, which are given apart, and only where they were calculated and lie over 2% above the bands. The point group is that of the atoms within about 3 Å of the defect, to 0.05 Å. Modes that it makes degenerate are given as one, at their mean, since the cell's shape and its k-points can split them, and can lower the point group too. Wavenumbers are harmonic unless they're called anharmonic, and are for each element's commonest isotope. Whether a mode shows in infrared absorption or Raman scattering isn't calculated. A light atom's force constants and own wavenumbers are with every other atom held, along its three principal axes, and aren't lines of a spectrum. Its quartiles are those of the wavenumbers among which its kinetic energy along that axis is shared once all atoms move. Inside the host's bands these are rough, since they rest mostly on the perfect crystal's force constants, and are no sharp lines. A small v is a vacancy.", "structure_in_r²SCAN": {"shape": "One C lies 0.34 Å from a 4-fold site of B, with 3 N at 1.45 Å. One O lies on a 4-fold site of N, with 3 B at 1.53 to 1.54 Å. Those two atoms are 2.14 Å apart.", "point_group": "C3v", "atoms_Å": {"C#1": "0.000 0.000 0.000", "O#2": "-1.240 1.236 -1.238", "N#3": "-1.037 -0.713 0.713", "N#4": "0.713 -0.715 -1.041", "N#5": "0.714 1.041 0.714", "B#6": "-0.217 2.043 -2.043", "B#7": "-2.045 2.043 -0.209", "B#8": "-2.045 0.208 -2.044"}, "largest_force_left_eV/Å": 0.003}, "electrons_in_r²SCAN": {"net_spin_μB": 1, "moments_in_the_atoms'_spheres_μB": {"C#1": 0.54, "O#2": 0.08}, "least_gap_within_one_spin_at_the_k_point_eV": 3.77, "energies_of_other_net_spins_above_it_unrelaxed_eV": {"3 μB": 5.8}}, "top_of_the_host's_phonon_bands_in_r²SCAN": "1312 cm⁻¹, from the force constants of a perfect cell of 216 sites. Those lack the long-range field of the longest longitudinal optical waves, which may lie higher, or in a gap. Without that field a gap among the optical bands can also close, and a mode in it then isn't listed.", "local_modes": "In r²SCAN none was found about C#1 and O#2, whose motion is shared among the host's own modes, or only weakly localised.", "light_atoms_in_r²SCAN": [{"atom": "C#1", "neighbours_Å": {"N#3": 1.447, "N#5": 1.45, "N#4": 1.45}, "principal_axes": [{"axis": "0.81 0.43 -0.39", "force_constant_eV/Å²": 46.0, "own_wavenumber_cm⁻¹": 1021, "quartiles_cm⁻¹": [680, 1140, 1230]}, {"axis": "-0.02 0.70 0.72", "force_constant_eV/Å²": 45.3, "own_wavenumber_cm⁻¹": 1013, "quartiles_cm⁻¹": [690, 1140, 1180]}, {"axis": "-0.58 0.58 -0.58", "force_constant_eV/Å²": 18.2, "own_wavenumber_cm⁻¹": 643, "quartiles_cm⁻¹": [510, 640, 740]}]}, {"atom": "O#2", "neighbours_Å": {"B#6": 1.531, "B#8": 1.535, "B#7": 1.535}, "principal_axes": [{"axis": "0.82 0.42 -0.39", "force_constant_eV/Å²": 29.1, "own_wavenumber_cm⁻¹": 704, "quartiles_cm⁻¹": [570, 700, 790]}, {"axis": "-0.01 0.70 0.71", "force_constant_eV/Å²": 28.6, "own_wavenumber_cm⁻¹": 698, "quartiles_cm⁻¹": [530, 690, 780]}, {"axis": "-0.57 0.58 -0.58", "force_constant_eV/Å²": 23.3, "own_wavenumber_cm⁻¹": 629, "quartiles_cm⁻¹": [440, 570, 740]}]}], "own_wavenumber_of_C#1_along_its_stiffest_axis": {"by_method_cm⁻¹": {"r²SCAN": 1021, "HSE06": 1046, "PBEsol": 1022, "RPBE": 1019}, "methods'_range_as_%_of_their_mean": 2.6}, "bonds_by_method_Å": {"mean from C#1 to N#3, N#5 and N#4": {"r²SCAN": 1.449, "HSE06": 1.446, "PBEsol": 1.446, "RPBE": 1.45}, "mean from O#2 to B#6, B#8 and B#7": {"r²SCAN": 1.534, "HSE06": 1.53, "PBEsol": 1.537, "RPBE": 1.538}}, "host_crystal": {"primitive_cell_Å": ["1.8049 -1.8049 0.0000", "-1.8049 0.0000 -1.8049", "1.8049 1.8049 0.0000"], "supercell_matrices": {"96 sites": [[2, -2, 0], [4, 3, 3], [-2, 1, 3]]}}, "run_times": ["r²SCAN relaxation, force constants and local modes, in VASP, in the small cell (96 atoms): 1,143 s on 16 vCPUs (Intel Xeon).", "HSE06 relaxation and displacements, in VASP, in the small cell (96 atoms): 699 s on 32 vCPUs (Intel Xeon).", "PBEsol relaxation and displacements, in VASP, in the small cell (96 atoms): 325 s on 16 vCPUs (AMD EPYC).", "RPBE relaxation and displacements, in VASP, in the small cell (96 atoms): 281 s on 16 vCPUs (Intel Xeon).", "r²SCAN single point at another spin, in VASP, in the small cell (96 atoms): 106 s on 16 vCPUs (Intel Xeon)."]}